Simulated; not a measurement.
{"formula": "Fr2AgGaCl6", "space_group": "Fm-3m", "property": "Bader charges", "method": {"name": "r²SCAN+rVV10, with Bader's analysis of the density", "program": "our DFT code", "known_error": "In our tests on over 100 crystals, our DFT code's and VASP's mean charges of an element differed by 0.01 e in the median, and by about 0.3 e at most, in perchlorates, where our DFT code's match a calculation with all the electrons."}, "notes": ["A Bader charge is not an oxidation state: in a salt it's usually smaller, and in an alloy it also counts how the atoms share the space.", "Our own script averages the atoms' charges, and gives any maximum of the density on a bond between two like atoms of a non-metal or metalloid to those atoms.", "The values leave out spin–orbit coupling.", "The remaining notes are on the crystal's structure and ground state.", "Nearly all the compounds of Fr from which the hull is built are copies of like elements' compounds, so a missing competing phase is likelier than usual.", "r²SCAN+rVV10 puts Cu's and Ag's filled d levels too high, so such a compound's gap is typically 1 to 2 eV too narrow, and can close."], "structure": {"cell": {"a": 10.258}, "sites": [["Fr", "8c", 0.25, 0.25, 0.25], ["Ag", "4a", 0, 0, 0], ["Ga", "4b", 0.5, 0.5, 0.5], ["Cl", "24e", 0.2665, 0, 0]], "relaxed_in": "r²SCAN+rVV10", "starting_structure": "a guess, made by putting other elements into another crystal's structure, with its cell estimated from like compounds, by learned potentials and a fit to DFT's volumes"}, "values": {"mean_charges_e": {"Fr": 0.88, "Ag": 0.68, "Ga": 1.67, "Cl": -0.68}, "mean_basin_volumes_Å3": {"Fr": 37.9, "Ag": 18.9, "Ga": 9.4, "Cl": 27.6}}, "ground_state": {"method": "r²SCAN+rVV10", "program": "our DFT code", "energy_above_hull_meV_per_atom": 18, "magnetic_order": "none"}, "run_times": {"this_property": ["Our DFT code, r²SCAN+rVV10 single point with Bader charges (10 atoms, 5×5×5 k-mesh): 34 s on 4 vCPUs (Intel Xeon)."]}}